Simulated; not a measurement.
{"formula": "BeS", "space_group": "P6_3mc", "property": "lattice thermal conductivity", "of": {"temperature_K": 300}, "method": {"name": "the phonons' Boltzmann equation with three-phonon, four-phonon and isotope scattering, and wave-like tunnelling between branches, on forces from r²SCAN", "program": "The DFT code, phono3py 4.13 and FourPhonon 1.3, with our own scripts for the force constants", "known_error": "In our test of r²SCAN near 300 K on 44 crystals that are bonded in three dimensions, it lay typically 13% above single crystals' measured values and 50% above polycrystals', and one in ten was off by a factor of 2."}, "notes": ["The conductivity is a mean over directions, for the perfect lattice as it is at 0 K, whether or not that survives to this temperature.", "The force constants were fitted to the forces in 36 randomly displaced supercells, with Born charges found by perturbation theory with r²SCAN.", "The strongest bonds set the cubic forces' share, which says little of a loosely held atom.", "The carriers' medians are weighted by the heat that each mode carries, and that of the free path needn't be the product of the other two. These medians follow whichever modes still carry the heat, so more scattering can raise them.", "Branches are counted from the lowest at each wavevector.", "The phonons' mesh has 147 wavevectors, and a listed mode's share of the heat is that of all its equivalent wavevectors together. The modes nearest Γ also stand for the longer waves that the mesh misses, so their shares, and those of the lowest frequencies, depend on the mesh.", "Tunnelling between branches is in the conductivity, and is left out of the shares of the heat and of the medians.", "The grains' walls are taken to scatter every phonon.", "An element's sites are numbered in the order in which the structure lists them.", "Wavevectors q are in the reciprocal axes of the conventional cell.", "The remaining notes are on the crystal's structure and ground state.", "The gap in r²SCAN is typically 20 to 30% too narrow, by our tests."], "caution": "Some of these results are doubtful; see the notes after them.", "structure": {"cell": {"a": 3.442, "c": 56.259}, "sites": [["Be", "2a", 0, 0, 0], ["Be", "2a", 0, 0, 0.1499], ["Be", "2a", 0, 0, 0.2999], ["Be", "2b", "1/3", "2/3", 0.05], ["Be", "2b", "1/3", "2/3", 0.1999], ["Be", "2b", "1/3", "2/3", 0.3498], ["Be", "2b", "1/3", "2/3", 0.45], ["Be", "2b", "1/3", "2/3", 0.6], ["Be", "2b", "1/3", "2/3", 0.7499], ["Be", "2b", "1/3", "2/3", 0.8999], ["S", "2a", 0, 0, 0.0375], ["S", "2a", 0, 0, 0.1874], ["S", "2a", 0, 0, 0.3373], ["S", "2b", "1/3", "2/3", 0.0875], ["S", "2b", "1/3", "2/3", 0.2374], ["S", "2b", "1/3", "2/3", 0.3873], ["S", "2b", "1/3", "2/3", 0.4875], ["S", "2b", "1/3", "2/3", 0.6374], ["S", "2b", "1/3", "2/3", 0.7874], ["S", "2b", "1/3", "2/3", 0.9375]], "relaxed_in": "r²SCAN", "starting_structure": "a guess, made by putting other elements into another crystal's structure, and relaxing or resizing it with learned potentials"}, "values": {"conductivity_W_per_m_K": 110, "conductivity_by_axis_W_per_m_K": null, "isotopically_pure_conductivity_W_per_m_K": 110, "conductivity_in_100_nm_grains_W_per_m_K": 41, "frequency_below_which_heat_is_carried_in_100_nm_grains_cm-1": {"50%": 202, "90%": 284}, "percent_of_heat_by_the_lowest_three_branches_in_100_nm_grains": 10, "lattice_thermal_diffusivity_mm2_per_s": 51, "isochoric_heat_capacity_MJ_per_m3_K": 2.08, "heat_carriers": {"median_free_path_nm": 180, "median_speed_km_per_s": 4.6, "median_lifetime_ps": 40, "percent_of_heat_capacity_that_carries_half_the_heat": 2.9}, "frequency_below_which_heat_is_carried_cm-1": {"50%": 144, "90%": 257}, "percent_of_heat_by_frequency_cm-1": {"0 to 50": 13, "50 to 100": 17, "100 to 150": 25, "150 to 200": 15, "200 to 250": 18, "250 to 300": 8, "over 300": 3}, "percent_of_heat_by_branch": {"1": 8, "2": 7, "3": 3, "4": 4, "5": 4, "6": 6, "7 to 120": 68}, "modes_that_carry_the_most_heat": [{"branch": 15, "at": "q = (1/7, 0, 1/3)", "equivalent_wavevectors": 12, "frequency_cm-1": 142, "speed_km_per_s": 7.2, "lifetime_ps": 44, "percent_of_heat": 4.6}, {"branch": 6, "at": "q = (0, 0, 1/3)", "equivalent_wavevectors": 2, "frequency_cm-1": 38, "speed_km_per_s": 9.5, "lifetime_ps": 530, "percent_of_heat": 4.6}, {"branch": 1, "at": "q = (1/7, 0, 1/3)", "equivalent_wavevectors": 12, "frequency_cm-1": 79, "speed_km_per_s": 4.7, "lifetime_ps": 72, "percent_of_heat": 3.5}, {"branch": 17, "at": "q = (1/7, 0, 0)", "equivalent_wavevectors": 6, "frequency_cm-1": 142, "speed_km_per_s": 8.1, "lifetime_ps": 50, "percent_of_heat": 3.5}, {"branch": 2, "at": "q = (1/7, 0, 1/3)", "equivalent_wavevectors": 12, "frequency_cm-1": 83, "speed_km_per_s": 4.5, "lifetime_ps": 70, "percent_of_heat": 3.0}, {"branch": 1, "at": "q = (1/7, 0, 0)", "equivalent_wavevectors": 6, "frequency_cm-1": 78, "speed_km_per_s": 4.6, "lifetime_ps": 75, "percent_of_heat": 1.8}, {"branch": 5, "at": "q = (0, 0, 1/3)", "equivalent_wavevectors": 2, "frequency_cm-1": 20, "speed_km_per_s": 5.0, "lifetime_ps": 600, "percent_of_heat": 1.6}, {"branch": 4, "at": "q = (0, 0, 1/3)", "equivalent_wavevectors": 2, "frequency_cm-1": 20, "speed_km_per_s": 5.0, "lifetime_ps": 600, "percent_of_heat": 1.6}], "heat_capacity_weighted_anharmonic_linewidth_percent_of_frequency": 0.32, "cubic_forces_at_classical_thermal_displacements_percent_of_harmonic": 15, "four_phonon_percent_of_heat_carrying_phonons_scattering": 5, "tunnelling_percent_of_conductivity": 2}, "ground_state": {"method": "r²SCAN", "program": "dft", "energy_above_hull_meV_per_atom": 0, "magnetic_order": "none"}, "notes_on_the_results": {"notes": ["The values by direction aren't settled, since the mesh of phonons is too coarse for them.", "The conductivity would be 5% higher without four-phonon scattering, and 4% lower in the relaxation-time approximation.", "Tunnelling isn't calculated again for the mean values without four-phonon scattering, with one isotope of each element and in grains, but is held at 1.7 W/(m K).", "By the fitted force constants, the lowest optical mode at Γ is 30 cm⁻¹, moving the atoms mostly perpendicular to c, with 78% of its kinetic energy on S (15% on S8 and 14% on S2) and 22% on Be; and the lowest mode of the waves that double the cell, at A, is 15 cm⁻¹, moving the atoms mostly perpendicular to c, with 78% of its kinetic energy on S and 22% on Be. Under 40 cm⁻¹ the fit can be off by tens of cm⁻¹, and can hide a weak instability.", "In its harmonic spectrum, by frozen waves, a mode at Γ or on the zone's boundary is too soft, beside the calculation's noise, to be sure of its frequency or that it's real."]}, "run_times": {"this_property": ["Drawing of randomly displaced supercells: 5 s on 4 vCPUs (AMD EPYC).", "r²SCAN single point, 40 runs: from 18 s (120 atoms, 10 k-points) to 78 s (200 atoms, 12 k-points) on 16 vCPUs (AMD EPYC), summing to 28 min.", "r²SCAN DFPT permittivity and Born charges with their ground state (40 atoms, 49 k-points, further k-points of its own for the field's response): 74 s on 16 vCPUs (AMD EPYC).", "phono3py and FourPhonon, phonon Boltzmann transport with three-phonon scattering and randomly sampled four-phonon processes, after a fit of force constants to given forces (40 atoms, 147 three-phonon q-points): 22 min on 16 vCPUs (AMD EPYC).", "Together these used 14 vCPU-hours."]}}